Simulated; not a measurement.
{"formula": "RaSrSiS4", "space_group": "P2_1/m", "property": "effective masses", "method": {"name": "r²SCAN+rVV10 without spin–orbit coupling or phonons, as the bare bands' conductivity masses, averaged over each edge's carriers at 300 K", "program": "The DFT code and BoltzTraP2 26.3.1", "known_error": "In our tests against HSE06 with spin–orbit coupling, r²SCAN's mean masses were 8% off for the electrons of 12 semiconductors and 13% off for the holes of nine, which were mostly too light."}, "notes": ["A carrier's mass is the harmonic mean over directions.", "The distance to the next band is the least at one k-point, among the states within 0.1 eV of the edge.", "Coordinates of k are in the reciprocal axes of the conventional cell.", "The remaining notes are on the crystal's structure and ground state.", "Nearly all the compounds of Ra from which the hull is built are copies of like elements' compounds, so a missing competing phase is likelier than usual.", "The gap in r²SCAN+rVV10 is typically 20 to 30% too narrow, by our tests."], "structure": {"cell": {"a": 6.489, "b": 6.751, "c": 8.856, "beta": 109.45}, "sites": [["Ra", "2e", 0.2031, 0.25, 0.4181], ["Sr", "2e", 0.2856, 0.25, 0.9578], ["Si", "2e", 0.7014, 0.25, 0.7999], ["S", "2e", 0.8747, 0.25, 0.0489], ["S", "2e", 0.9043, 0.25, 0.6544], ["S", "4f", 0.4921, 0.5001, 0.7466]], "relaxed_in": "r²SCAN+rVV10", "starting_structure": "a guess, made by putting other elements into another crystal's structure, with its cell estimated from like compounds, by learned potentials and a fit to DFT's volumes"}, "values": {"electron_mass_mₑ": 0.96, "electron_masses_by_direction_mₑ": {"at 6° from c": 0.55, "at 6° from the normal to the bc plane": 1.2, "along b": 2.1}, "electron_density_of_states_mass_mₑ": 2.1, "effective_density_of_conduction_states_at_300_K_per_cm3": 7.6e+19, "conduction_bottom_at": "near k = (0.32, 0, 0.07)", "distance_to_the_next_conduction_band_eV": 0.1, "hole_mass_mₑ": 1.4, "hole_masses_by_direction_mₑ": {"along b": 0.51, "at 11° from the normal to the ab plane": 4.9, "at 11° from a": 18}, "hole_density_of_states_mass_mₑ": 4.6, "effective_density_of_valence_states_at_300_K_per_cm3": 2.5e+20, "valence_top_at": "Γ", "distance_to_the_next_valence_band_eV": 0.0}, "ground_state": {"method": "r²SCAN+rVV10", "program": "dft", "energy_above_hull_meV_per_atom": 0, "magnetic_order": "none"}, "run_times": {"this_property": ["r²SCAN+rVV10 single point with band energies, 6 runs (14 atoms, 24 k-points): from 17 s (bands at 48 k-points) to 56 s (bands at 227 k-points) on 16 vCPUs (Intel Xeon), summing to 3.9 min.", "r²SCAN+rVV10 single point with band energies (14 atoms, 24 k-points, bands at 1 k-point): 35 s on 4 vCPUs (Intel Xeon).", "BoltzTraP2, band interpolation and Boltzmann transport (14 atoms, 7 bands, 765 irreducible k-points): 26 s on 4 vCPUs (Intel Xeon).", "Together these used 67 vCPU-minutes."]}}